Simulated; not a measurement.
{"film": "amorphous InGaZnO₄ (cooled at 3 K/ps)", "defect": "one added F", "method": "Plane-wave PAW DFT in our DFT code, at the one k-point (¼, ¼, ¼) and at the film's own fixed lattice. r²SCAN found the structures, with the middle of a smooth cutoff at 330 eV in the searches and then at 540 eV. HSE06, DD-PBE0 and HISS are single points at those structures, at 510 eV. DD-PBE0 has 1/ε∞ = 0.275 of exact exchange, by the film's calculated ε∞, and HISS is a double range-separated hybrid. An even number of electrons was relaxed without spin, and then tested for a lower magnetic state in r²SCAN, but not in the hybrids. \"HSE06, relaxed\" is no single point, but has each structure converged again in HSE06. At each charge DFT relaxed starting structures about the site. Where a first round of those gave a form of the wanted sort, with an even number of electrons, a learned potential proposed more. The lowest form of that sort was taken, which needn't be the lowest in the cell. Where hops were searched, it then settled, step by step, into any lower minimum that it reaches with its charge kept, either over less than 0.2 eV or, if that minimum is no hop away, by a way no higher than its lowest hop. The film wasn't annealed about it. Only the ion F⁻ was searched, between the film's atoms or in the place of an O that it pushes out. The first starts lay within about 3.5 Å of the chosen O, and were followed wherever they relaxed to. A hop moves the defect by over 1.5 Å, or changes which anions are bonded to each other. It keeps its charge all the way, and in r²SCAN has a barrier back of at least 0.15 eV. Ways on which the charge leaves for a band weren't aimed at, and don't count. A move of under 2.5 Å counts only if the ion both loses a metal and gains one. Changing places with an O was hardly searched. A hop may only cross the void that it's in, and leaving that can take several times as much, so the lowest doesn't show how mobile it is. A hop's barrier is r²SCAN's highest saddle over the start, with no zero-point energy or correction for images. Where it has several, those within 0.1 eV of that one were tested too, and some lower ones, as where its prefactor is large. Its rate adds the waiting time over any of them that lengthens the wait by a quarter or more in some method. An untested one may still be the slowest. A rate is along that one way, and counts no time in any minimum but the start. A hop's end may fall further. A single hop may be undone, so these aren't the activation energies of diffusion. Rates are from harmonic transition-state theory with quantum modes and no thermal expansion, times Skodje and Truhlar's tunnelling factor for a parabolic barrier. A prefactor is one saddle's rate divided by exp(−barrier/kT), so it includes the zero-point energy, which the barrier leaves out. Every method's rate has r²SCAN's prefactor, in which any other mode within 15 cm⁻¹ of zero counts as 15. A hop is a site's lowest of its sort in r²SCAN, even where the defect would sooner ionise. A site has no value where none of that sort was converged, and may have none where its search suggests a lower one, so those that have one needn't be typical. Nor has it one in a method in which the hop is shallow, with a filled level at its start or a counted saddle over the conduction edge or within 0.3 eV of it. Of a site's hops that end with the same sort of bonds among anions, only the lowest counts, and none does where a lower way was left unjoined. Two sites that lead to one form and hop count once. Each quantity is over the sites that have it in all the methods shown, if there are at least four, and a method that lacks over a fifth of its sites isn't shown. Any groups are by the metals about the defect's anion at the start.", "film's_making": "The film is modelled by 8 cubic, periodic and stoichiometric cells of 168 atoms, with no surface and no hydrogen of their own. A learned potential cooled each from a melt, at 3 K/ps from 1,900 to 700 K, at no pressure. r²SCAN relaxed the cells to zero pressure, though a cube keeps a shear stress of about 1 GPa, and aged them: it put a vacancy (neutral, and +2) or a proton at each O, or a hydride beside each metal atom, relaxed, undid that and relaxed again, and kept any form that was over 0.04 eV lower with no O–O or metal–metal bond. A wider search can still find lower ones. A sputtered or ALD film isn't made so, and its structure may differ.", "known_errors": {"hops": "At 14 sites of seven such defects in two compositions, r²SCAN's search was repeated with about twice the starts and paths. Two, of F and Cl in an O's place, found lower starts and hadn't ended. Of the others' 14 lowest barriers, eight stayed within 0.05 eV, and six fell, by 3 to 23%, so a lower hop is often missed. Converged again in cells four times as large, in r²SCAN at the lower cutoff, 13 barriers moved by 0.06 eV (root mean square; 4% of their mean), and one of them by about 20%. Another, which moves 26 atoms, didn't converge there. At the same structures, 94 r²SCAN barriers, none of them O₂'s, differed in VASP by 0.05 eV (root mean square; 4% of their mean), and the oxide ion's by 9%. Against the RPA at the same structures, 131 barriers of F, Cl, N₂ and the oxide ion differed by 8% in r²SCAN, 4% in HSE06, 5% in DD-PBE0 and 14% in HISS (root mean squares, over their mean of 1.3 eV). These defects' prefactors weren't tested, and nor was the harmonic approximation."}, "lab_check": {"hops": "We know of no measured barrier or rate that is surely this defect's, so these values are unchecked."}, "density_g/cm³": 5.88, "sites": "16 in 8 cells, each an O that was chosen at random, apart from its cell's others", "of_which_are_in_a_lower_form_of_their_cell,_to_which_the_defect_led,_and_needn't_be_typical": 2, "sites_at_which_a_hop_was_found,_by_charge": {"−1": 16}, "the barrier of the lowest hop found at charge −1 (F moves to another place), in eV": {"sites": 16, "mean": {"r²SCAN": 0.95, "HSE06": 0.94, "DD-PBE0": 0.95, "HISS": 0.98, "HSE06, relaxed": 0.94}, "standard_deviation": {"r²SCAN": 0.34, "HSE06": 0.34, "DD-PBE0": 0.34, "HISS": 0.34, "HSE06, relaxed": 0.34}, "least": {"r²SCAN": 0.31, "HSE06": 0.33, "DD-PBE0": 0.34, "HISS": 0.36, "HSE06, relaxed": 0.33}, "most": {"r²SCAN": 1.51, "HSE06": 1.47, "DD-PBE0": 1.49, "HISS": 1.6, "HSE06, relaxed": 1.47}}, "log10 of the rate per second of the lowest hop found at charge −1 (F moves to another place), at 100 °C": {"sites": 15, "mean": {"r²SCAN": 0.5, "HSE06": 0.6, "DD-PBE0": 0.5, "HISS": 0.2, "HSE06, relaxed": 0.7}, "standard_deviation": {"r²SCAN": 4.6, "HSE06": 4.4, "DD-PBE0": 4.3, "HISS": 4.2, "HSE06, relaxed": 4.4}}, "log10 of the rate per second of the lowest hop found at charge −1 (F moves to another place), at 250 °C": {"sites": 15, "mean": {"r²SCAN": 4.0, "HSE06": 4.1, "DD-PBE0": 4.1, "HISS": 3.9, "HSE06, relaxed": 4.2}, "standard_deviation": {"r²SCAN": 3.3, "HSE06": 3.1, "DD-PBE0": 3.1, "HISS": 3.0, "HSE06, relaxed": 3.1}}, "log10 of the rate per second of the lowest hop found at charge −1 (F moves to another place), at 400 °C": {"sites": 15, "mean": {"r²SCAN": 6.0, "HSE06": 6.1, "DD-PBE0": 6.0, "HISS": 5.9, "HSE06, relaxed": 6.1}, "standard_deviation": {"r²SCAN": 2.6, "HSE06": 2.5, "DD-PBE0": 2.4, "HISS": 2.3, "HSE06, relaxed": 2.5}}}